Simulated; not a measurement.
{"formula": "Y2(CO3)3", "space_group": "I2_13", "property": "dielectric response", "method": {"name": "r²SCAN perturbation theory, at 0 K", "program": "dft", "known_error": "In our tests against measurements, in r²SCAN, electronic permittivities of main-group and closed-shell compounds were typically 4% too high (65 crystals), and static ones under 20 were 4% off (85, mostly measured at room temperature)."}, "notes": ["The indices and the reflectance, at normal incidence, hold well below the gap and above the vibrations, and the polarisability is by Clausius and Mossotti's relation.", "Tensors have x along a and y in the plane of a and b, and a Born tensor is that of the atom at its site's listed position, with a row for each direction of the field. An element's sites are numbered in the structure's order.", "The listed frequencies are harmonic, at Γ and transverse, with each degenerate set given once. Stability away from Γ wasn't calculated.", "The static permittivity is for a cell that keeps its shape, so it leaves out any part from a piezoelectric strain.", "The remaining notes are on the crystal's structure and ground state.", "The gap in r²SCAN is typically 20 to 30% too narrow, by our tests."], "values": {"static_permittivity": 7.35, "electronic_permittivity": 2.65, "ionic_permittivity": 4.7, "refractive_index": 1.63, "principal_refractive_indices": [1.629, 1.629, 1.629], "birefringence": 0.0, "reflectance_below_the_gap": 0.057, "electronic_polarisability_Å3_per_formula_unit": 16.1, "static_permittivity_tensor": [[7.35, 0, 0], [0, 7.35, 0], [0, 0, 7.35]], "electronic_permittivity_tensor": [[2.65, 0, 0], [0, 2.65, 0], [0, 0, 2.65]], "born_charges_e": [{"site": "Y", "mean": 3.79, "tensor": [[3.79, -0.18, -0.24], [-0.24, 3.79, -0.18], [-0.18, -0.24, 3.79]]}, {"site": "C", "mean": 2.14, "tensor": [[2.5, 0, 0], [0, 0.36, -0.31], [0, 0.09, 3.56]]}, {"site": "O1", "mean": -1.44, "tensor": [[-1.89, 0, 0], [0, -0.52, 0.21], [0, 0.1, -1.92]]}, {"site": "O2", "mean": -1.61, "tensor": [[-0.6, 0.26, -0.03], [0.03, -2.47, 0.46], [0.01, 0.51, -1.78]]}], "infrared_active_frequencies_cm-1": [59, 119, 140, 154, 174, 189, 196, 215, 231, 258, 321, 385, 725, 757, 776, 828, 835, 1112, 1485, 1514, 1582], "permittivity_that_each_adds": [0.09, 0.19, 0.03, 0.04, 0.01, 2.28, 0.23, 0.0, 0.09, 1.15, 0.21, 0.0, 0.03, 0.01, 0.0, 0.01, 0.01, 0.0, 0.16, 0.16, 0.0], "other_optical_frequencies_cm-1": [113, 160, 186, 204, 232, 287, 738, 740, 1139, 1140, 1500, 1536], "highest_polar_longitudinal_frequency_cm-1": 1592}, "structure": {"cell": {"a": 9.12}, "sites": [["Y", "8a", 0.0281, 0.0281, 0.0281], ["C", "12b", 0.3371, 0, 0.25], ["O", "12b", 0.4778, 0, 0.25], ["O", "24c", 0.0032, 0.3723, 0.2694]], "relaxed_in": "r²SCAN", "starting_structure": "a guess, made by putting other elements into another crystal's structure, and relaxing or resizing it with learned potentials"}, "ground_state": {"method": "r²SCAN", "program": "dft", "energy_above_hull_meV_per_atom": 0, "magnetic_order": "none"}, "notes_on_the_results": {"notes": ["Of the 4.70 that the ions add to the mean permittivity, 2.28 comes from the vibration at 189 cm⁻¹ (kinetic energy 65% O and 27% Y) and 1.15 from that at 258 cm⁻¹ (61% O, 24% Y and 15% C). The lowest vibration that adds 0.1 or more is at 119 cm⁻¹ (61% Y and 37% O), and adds 0.19. The polar vibrations' mean frequency, weighted by what each adds and taken over inverse squares, is 206 cm⁻¹. That leaves out those under 119 cm⁻¹, which together add only 0.09.", "The lowest optical vibration's kinetic energy is 86% O and 14% C, and the highest one's 71% C and 29% O."]}, "run_times": {"this_property": ["r²SCAN DFPT Γ-point phonons, permittivity and Born charges with their ground state (28 atoms, 3×3×3 k-mesh, further k-points of its own for the field's response): 43 s on 16 vCPUs (AMD EPYC)."]}}